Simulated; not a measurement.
{"formula": "Na4OAt2", "space_group": "I4/mmm", "property": "orbital make-up of the electronic states", "method": {"name": "r²SCAN+rVV10, with Löwdin's projections of the states", "program": "our DFT code", "known_error": "In our tests on 61 crystals, our DFT code and VASP agreed within 0.05 eV on a centre and 1 point on a share nine times in ten, but another choice of orbitals often changes a share by 10 to 60% of itself, and typically moves a centre by 0.1 eV, or by 0.3 for an early metal's d and 0.7 for a metal's p."}, "notes": ["Our DFT code projects the states on free atoms' orbitals, made orthogonal by Löwdin's method, and our own script averages over energy, so counts and shares are approximate.", "A shell's centre is the mean energy of the middle 80% of its filled states, over all its element's atoms, and its marks are the means around their 10% and 90% points. Its count includes its share of the bonds, so a formally empty shell has one too.", "What a shell has below the lowest energy that is counted, as in the 2s bands of N, O and F, is left out, so its count can be short.", "Energies are from the valence-band top, and states are counted down to −12 eV. A shell may have gaps between its marks, so its centre is a mean and needn't be a level. Weight in a distant band can pull a mark far out, and the centre too.", "The shares of the highest filled and the lowest empty state are means over any states that are degenerate with them. Those within 0.3 eV can differ, since a flatter band nearby can outweigh that state.", "These states are calculated without spin–orbit coupling, which would split At 6p.", "The remaining notes are on the crystal's structure and ground state.", "Nearly all the compounds of At from which the hull is built are copies of like elements' compounds, so a missing competing phase is likelier than usual.", "Spin–orbit coupling, left out unless a result names it, is strong in At. In our r²SCAN tests it raised four astatides' formation energies by 0.2 eV per At atom, lowered KAtF₄'s by as much, and narrowed the astatides' gaps by up to 0.9 eV.", "The gap in r²SCAN+rVV10 is typically 20 to 30% too narrow, by our tests.", "With spin–orbit coupling a gap in r²SCAN+rVV10 is usually too narrow, so it needn't be nearer the real one than the gap without."], "caution": "Some of these results are doubtful; see the notes after them.", "values": {"filled_shells": {"O 2p": {"electrons_per_atom": 5.4, "centre_eV": -0.21, "lower_mark_eV": -0.6, "upper_mark_eV": -0.1}, "At 6p": {"electrons_per_atom": 5.6, "centre_eV": -2.17, "lower_mark_eV": -3.0, "upper_mark_eV": -1.3}}, "shares_within_0.3_eV_of_the_valence_band_top_percent": {"O 2p": 86, "At 6p": 8, "the rest": 6}, "shares_within_0.3_eV_of_the_conduction_band_bottom_percent": {"At 6p": 4, "O 2p": 2, "the rest": 95}, "shares_of_the_highest_filled_state_percent": {"O 2p": 87, "At 6p": 9, "the rest": 4}, "shares_of_the_lowest_empty_state_percent": {"At 6p": 1, "the rest": 99}}, "structure": {"cell": {"a": 4.677, "c": 16.244}, "sites": [["Na", "4c", 0, 0.5, 0], ["Na", "4e", 0, 0, 0.1386], ["O", "2a", 0, 0, 0], ["At", "4e", 0, 0, 0.3463]], "relaxed_in": "r²SCAN+rVV10", "starting_structure": "a guess, made by putting other elements into another crystal's structure, with its cell estimated from like compounds, by learned potentials and a fit to DFT's volumes"}, "ground_state": {"method": "r²SCAN+rVV10", "program": "our DFT code", "energy_above_hull_meV_per_atom": 0, "magnetic_order": "none"}, "notes_on_the_results": {"notes": ["The rest of the states lies in shells that aren't named, such as most elements' outer s, or in no orbital, as between the atoms. At the conduction-band bottom it is so large that the named shells are a poor description. Most metals' empty p shells aren't projected on, so their neighbours' counts and shares take in part of that weight."]}, "run_times": {"this_property": ["Our DFT code, r²SCAN+rVV10 single point with density of states (7 atoms, 6×6×6 k-mesh, 13×13×13 k-mesh for the density of states): 10 s on 16 vCPUs (AMD EPYC)."]}}